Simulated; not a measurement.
{"series": "Thermal ALD on Ir(211) from Ir(C2H4)2Cp", "what_changes": "the co-reactant", "about": "These values are gathered from the members' own records, and the series may have further members that aren't given here. A pair of members is compared in the methods that have both. The methods disagree on it if two put it in opposite orders, each by more than any stated margin, and it's otherwise too close to tell if one is within that margin. Signs are counted likewise. A percentage is null where the mean size is within the margin. Agreement between methods doesn't show that they're right.", "quantities": [{"quantity": "the lowest temperature at which the film grows, limited or not, in K", "methods_and_checks": ["Our own mean-field simulations of thermal ALD on one face of the film, every 25 °C from 50 to 650 °C, with rate constants from plane-wave DFT: rev-vdW-DF2's structures and vibrations, and each functional's single points. Doses are 10 Pa of the precursor for 2 s and 100 Pa of each co-reactant for 10 s. optB88-vdW is close kin to rev-vdW-DF2, and RPBE has no dispersion, which can give a molecule a false barrier to landing. The model has only the film's own surface and buries free carbon only where a quantity says so, so it can miss the decomposition that ends a real window. It assumes that by-products never return, so that an uphill cycle can run, that a dose of Si or B limits itself, and that just one layer of a compound film can react in a cycle, and mixes freely. It also assumes that H and a co-reactant's own species don't crowd the precursor's, though in DFT's layers they do. Many windows rest on that, so a note gives rev-vdW-DF2's value with shared crowding where it differs. Each cycle has its own list of steps, whose choice can change a carbon-bearing precursor's growth hundreds of times, and decide whether there is any. A full layer can jam, since a step's products need their whole size in it, which can give a false lack of growth. Growth can be very sensitive to those sizes: making one residue 7% smaller cut one cycle's a hundredfold, and giving fragments that differ only in H their own sizes, in place of one, moved some onsets by over 200 K, in several functionals alike. Growth counts as the film's where it's near its composition, the precursor doesn't go on depositing with its residues, and no one foreign solid stays favoured, with over one atom a nm² of its foreign elements on the face, through all the doses (in unlimited growth, the precursor's) of the last cycle, or of most of the last ones where they swing. One usually is after some dose, so a real film may be impure. Growth doesn't count as self-limited where a longer dose of the precursor, or of a co-reactant with Al or Zn, was found to raise the deposit steeply, to several layers. All four functionals put every checked deposition from a halide, a carbonyl or RuO4 too far uphill, by about half of its enthalpy's mean size, so a lack of growth, or etching, may be false even where they agree. This model missed our pass mark against published processes (70% of each outcome right, and temperatures within 50 K, better than guessing their median and 75% in order). So did an earlier version, whose cases guided its changes. It ran at its own doses, on flat faces, and is fitted to no case, but wasn't built blind to any. Growth counted, self-limited or not, at any temperature that the paper tried, unless one foreign solid stayed favoured. The figures are rev-vdW-DF2's. Its new cases are too few for a pass. Of 6 processes that grew the metal, it grew it in 3, but all of those are just old cases with one more dose. In 6 that grew an oxide or a nitride, it grew no metal, but nothing else either. For 7 precursors, its temperatures of decomposition were a mean 219 K from the published ones (42% of the absolute temperature; +162 K with its sign), or 120 K (23%; +40 K) if their carbon can become graphite, against 85 K for guessing their median. Many of the published ones are only upper bounds, and one is disputed. On the old cases, which are no test of the changes, it grew the metal in 19 of the 24 that did (RPBE in 4, and rev-vdW-DF2 in 2 if every adsorbate crowds every other), and wrongly in 3 of the 11 that didn't. It was off by 78 K (16%; +58 K) in 18 lowest reported temperatures of growth, against 47 K for guessing, and by 267 K (50%; +255 K) in 8 of decomposition, or 126 K (24%; +37 K) with graphite, against 86 K. Temperatures outside 50 to 650 °C count as those ends, and without graphite 9 of the 15 precursors didn't decompose below 650 °C. Most of the processes that grew the metal burn the ligands of Ru, Rh or Ir, and none confirms the model's growth from a chloride, or of a silicide or an aluminide. The model also missed our pass mark on published processes for Co, Cu, Ni, Pt, W and four nitrides, with no silicide or aluminide among them. They were listed beforehand, but the model was then changed after runs on closely related cycles, and a few weren't calculated. In rev-vdW-DF2 it grew the metal in 13 of 15 that did (7 if every adsorbate crowds every other, and 4 in RPBE), though two of those were only a Cu precursor's own decomposition. The count stayed at 13 until more of nitrogen's steps were added, which made it 14, but that came after these results had been seen, so the gain is no test. It grew the metal in just 2 of 12 more that had been set aside as poorer tests. It grew a conducting nitride in 2 of 10 that did, and only from 450 °C. Of 28 that gave an oxide, another nitride or nothing, it wrongly grew the conductor in 11 (4 with that crowding), and nothing in 14. With O₂ or O₃ as the only co-reactant, all 12 processes of Co, Cu, Ni and W really gave oxides, but it gave the metal in 7. It was off by a mean 122 K (23% of the absolute temperature; +89 K with its sign) in 11 lowest reported temperatures of growth, most of all on the nitrides, against 79 K for guessing their median. In 11 temperatures of decomposition, many only bounds and none on Cu or Ni, it was off by 264 K (51%; +264 K), or 135 K (26%; +84 K) with graphite, against 66 K. Those figures count as 650 °C the 2 that didn't grow below that, and the 7 that didn't decompose (1 with graphite)."], "members": [{"member": "CH3OH", "note": "None up to 923 K in rev-vdW-DF2, r²SCAN+rVV10, optB88-vdW and RPBE. The cycles already deposit from 873 K in r²SCAN+rVV10 (solid C) and 873 K in optB88-vdW (solid C), and only the favouring of that solid keeps this from counting. How much of it would form wasn't calculated. In the model all sites are alike, and each fragment and top has the best place that was found, so on this face every site can act as the step's edge, and the terraces have no paths of their own. As the precursor lands, a ligand already lets go of much of its hold on the metal, so its binding includes that, and its first barriers aren't those of the whole molecule. Whether a search finds such a form is partly chance, and can make similar precursors' binding differ by over 2 eV. The precursor's carbon has no sink in the model's main runs, so any that stays shuts the face, and limits the growth by assumption. A lack of deposition by the precursor alone, or a window's upper end, is therefore no sign that it's stable. In the other limit, if its carbon can also become graphite with no barrier, which may be too easy, the precursor alone first goes on depositing at 400 °C in rev-vdW-DF2. Only bare C atoms and chains become graphite, so any other fragments can jam the face, and delay that by over 100 K."}, {"member": "H2", "note": "Perhaps lower in rev-vdW-DF2, r²SCAN+rVV10, optB88-vdW and RPBE. At 275 °C rev-vdW-DF2 favours solid C after Ir(C2H4)2Cp, by 1.11 eV an atom. The model keeps such atoms on top, for another dose to remove, so a real film may be less pure, or that solid. In the model all sites are alike, and each fragment and top has the best place that was found, so on this face every site can act as the step's edge, and the terraces have no paths of their own. As the precursor lands, a ligand already lets go of much of its hold on the metal, so its binding includes that, and its first barriers aren't those of the whole molecule. Whether a search finds such a form is partly chance, and can make similar precursors' binding differ by over 2 eV. The precursor's carbon has no sink in the model's main runs, so any that stays shuts the face, and limits the growth by assumption. A lack of deposition by the precursor alone, or a window's upper end, is therefore no sign that it's stable. In the other limit, if its carbon can also become graphite with no barrier, which may be too easy, the precursor alone first goes on depositing at 400 °C in rev-vdW-DF2. Only bare C atoms and chains become graphite, so any other fragments can jam the face, and delay that by over 100 K. At 225 °C in rev-vdW-DF2; 225 °C in r²SCAN+rVV10 the cycles don't settle, but swing, and their mean is given. Such swings need the model's uniform layer, and may not be real.", "rev-vdW-DF2": 323.0, "r²SCAN+rVV10": 323.0, "optB88-vdW": 323.0, "RPBE": 323.0}, {"member": "H2O", "note": "With shared crowding, 848 K. The cycles already deposit from 348 K in rev-vdW-DF2 (solid C) and 548 K in RPBE (solid C), and only the favouring of that solid keeps this from counting. How much of it would form wasn't calculated. At 325 °C rev-vdW-DF2 favours solid C after Ir(C2H4)2Cp, by 1.05 eV an atom. The model keeps such atoms on top, for another dose to remove, so a real film may be less pure, or that solid. In the model all sites are alike, and each fragment and top has the best place that was found, so on this face every site can act as the step's edge, and the terraces have no paths of their own. As the precursor lands, a ligand already lets go of much of its hold on the metal, so its binding includes that, and its first barriers aren't those of the whole molecule. Whether a search finds such a form is partly chance, and can make similar precursors' binding differ by over 2 eV. The precursor's carbon has no sink in the model's main runs, so any that stays shuts the face, and limits the growth by assumption. A lack of deposition by the precursor alone, or a window's upper end, is therefore no sign that it's stable. In the other limit, if its carbon can also become graphite with no barrier, which may be too easy, the precursor alone first goes on depositing at 400 °C in rev-vdW-DF2. Only bare C atoms and chains become graphite, so any other fragments can jam the face, and delay that by over 100 K. ", "rev-vdW-DF2": 523.0, "r²SCAN+rVV10": 573.0, "optB88-vdW": 523.0, "RPBE": 598.0}, {"member": "HCOOH", "note": "None up to 923 K in RPBE. With shared crowding, 823 K. The cycles already deposit from 348 K in rev-vdW-DF2 (solid C), 648 K in r²SCAN+rVV10 (solid C), 323 K in optB88-vdW (solid C) and 773 K in RPBE (solid C), and only the favouring of that solid keeps this from counting. How much of it would form wasn't calculated. In the model all sites are alike, and each fragment and top has the best place that was found, so on this face every site can act as the step's edge, and the terraces have no paths of their own. As the precursor lands, a ligand already lets go of much of its hold on the metal, so its binding includes that, and its first barriers aren't those of the whole molecule. Whether a search finds such a form is partly chance, and can make similar precursors' binding differ by over 2 eV. The precursor's carbon has no sink in the model's main runs, so any that stays shuts the face, and limits the growth by assumption. A lack of deposition by the precursor alone, or a window's upper end, is therefore no sign that it's stable. In the other limit, if its carbon can also become graphite with no barrier, which may be too easy, the precursor alone first goes on depositing at 400 °C in rev-vdW-DF2. Only bare C atoms and chains become graphite, so any other fragments can jam the face, and delay that by over 100 K. ", "rev-vdW-DF2": 698.0, "r²SCAN+rVV10": 723.0, "optB88-vdW": 698.0}, {"member": "N2H4", "note": "With shared crowding, 748 K. The cycles already deposit from 348 K in rev-vdW-DF2 (solid C), 348 K in r²SCAN+rVV10 (solid C), 323 K in optB88-vdW (solid C) and 348 K in RPBE (solid C), and only the favouring of that solid keeps this from counting. How much of it would form wasn't calculated. At 375 °C rev-vdW-DF2 favours solid C after Ir(C2H4)2Cp, by 1.12 eV an atom. The model keeps such atoms on top, for another dose to remove, so a real film may be less pure, or that solid. In the model all sites are alike, and each fragment and top has the best place that was found, so on this face every site can act as the step's edge, and the terraces have no paths of their own. As the precursor lands, a ligand already lets go of much of its hold on the metal, so its binding includes that, and its first barriers aren't those of the whole molecule. Whether a search finds such a form is partly chance, and can make similar precursors' binding differ by over 2 eV. The precursor's carbon has no sink in the model's main runs, so any that stays shuts the face, and limits the growth by assumption. A lack of deposition by the precursor alone, or a window's upper end, is therefore no sign that it's stable. In the other limit, if its carbon can also become graphite with no barrier, which may be too easy, the precursor alone first goes on depositing at 400 °C in rev-vdW-DF2. Only bare C atoms and chains become graphite, so any other fragments can jam the face, and delay that by over 100 K. ", "rev-vdW-DF2": 623.0, "r²SCAN+rVV10": 673.0, "optB88-vdW": 598.0, "RPBE": 498.0}, {"member": "NH3", "note": "With shared crowding, 848 K. The cycles already deposit from 348 K in rev-vdW-DF2 (solid C), 348 K in optB88-vdW (solid C) and 473 K in RPBE (solid C), and only the favouring of that solid keeps this from counting. How much of it would form wasn't calculated. At 350 °C rev-vdW-DF2 favours solid C after Ir(C2H4)2Cp, by 1.11 eV an atom. The model keeps such atoms on top, for another dose to remove, so a real film may be less pure, or that solid. In the model all sites are alike, and each fragment and top has the best place that was found, so on this face every site can act as the step's edge, and the terraces have no paths of their own. As the precursor lands, a ligand already lets go of much of its hold on the metal, so its binding includes that, and its first barriers aren't those of the whole molecule. Whether a search finds such a form is partly chance, and can make similar precursors' binding differ by over 2 eV. The precursor's carbon has no sink in the model's main runs, so any that stays shuts the face, and limits the growth by assumption. A lack of deposition by the precursor alone, or a window's upper end, is therefore no sign that it's stable. In the other limit, if its carbon can also become graphite with no barrier, which may be too easy, the precursor alone first goes on depositing at 400 °C in rev-vdW-DF2. Only bare C atoms and chains become graphite, so any other fragments can jam the face, and delay that by over 100 K. ", "rev-vdW-DF2": 573.0, "r²SCAN+rVV10": 623.0, "optB88-vdW": 573.0, "RPBE": 598.0}, {"member": "O2", "note": "None up to 923 K in RPBE. With shared crowding, none. At 325 °C rev-vdW-DF2 favours solid C after Ir(C2H4)2Cp, by 0.95 eV an atom; and IrO2 after O2, by 0.40 eV an atom. The model keeps such atoms on top, for another dose to remove, so a real film may be less pure, or that solid. In the model all sites are alike, and each fragment and top has the best place that was found, so on this face every site can act as the step's edge, and the terraces have no paths of their own. As the precursor lands, a ligand already lets go of much of its hold on the metal, so its binding includes that, and its first barriers aren't those of the whole molecule. Whether a search finds such a form is partly chance, and can make similar precursors' binding differ by over 2 eV. The precursor's carbon has no sink in the model's main runs, so any that stays shuts the face, and limits the growth by assumption. A lack of deposition by the precursor alone, or a window's upper end, is therefore no sign that it's stable. In the other limit, if its carbon can also become graphite with no barrier, which may be too easy, the precursor alone first goes on depositing at 400 °C in rev-vdW-DF2. Only bare C atoms and chains become graphite, so any other fragments can jam the face, and delay that by over 100 K. IrO2 or IrO3 leaves as fast as its vapour pressure in the model allows at 325 to 650 °C in rev-vdW-DF2; 500 to 650 °C in r²SCAN+rVV10; 325 to 650 °C in optB88-vdW. That rate is an upper bound, and the pressure can be several powers of ten off, so any etching, onset or end of growth there is unsure. Up to 400 °C the film is etched as IrO3 in only some functionals (400 °C in rev-vdW-DF2; 100 to 400 °C in RPBE), so that may be their error. At 100 °C that gas's vapour pressure is about 1e-16 Pa in rev-vdW-DF2, 1e-25 Pa in r²SCAN+rVV10, 1e-17 Pa in optB88-vdW and 1e3 Pa in RPBE. In rev-vdW-DF2 at 125 to 475 °C the cycles leave over 1.5 units of adsorbed oxide on each nm². It's crowded by its footprint, a rough rule on which the growth can depend strongly.", "rev-vdW-DF2": 548.0, "r²SCAN+rVV10": 648.0, "optB88-vdW": 523.0}, {"member": "O2 and then H2", "note": "Perhaps lower in rev-vdW-DF2 and RPBE. With shared crowding, 498 K. The cycles already deposit from 323 K in r²SCAN+rVV10 (solid C) and 323 K in optB88-vdW (solid IrO2), and only the favouring of that solid keeps this from counting. How much of it would form wasn't calculated. At 275 °C rev-vdW-DF2 favours solid C after Ir(C2H4)2Cp, by 1.11 eV an atom; and IrO2 after O2, by 0.44 eV an atom. The model keeps such atoms on top, for another dose to remove, so a real film may be less pure, or that solid. In the model all sites are alike, and each fragment and top has the best place that was found, so on this face every site can act as the step's edge, and the terraces have no paths of their own. As the precursor lands, a ligand already lets go of much of its hold on the metal, so its binding includes that, and its first barriers aren't those of the whole molecule. Whether a search finds such a form is partly chance, and can make similar precursors' binding differ by over 2 eV. The precursor's carbon has no sink in the model's main runs, so any that stays shuts the face, and limits the growth by assumption. A lack of deposition by the precursor alone, or a window's upper end, is therefore no sign that it's stable. In the other limit, if its carbon can also become graphite with no barrier, which may be too easy, the precursor alone first goes on depositing at 400 °C in rev-vdW-DF2. Only bare C atoms and chains become graphite, so any other fragments can jam the face, and delay that by over 100 K. IrO2 or IrO3 leaves as fast as its vapour pressure in the model allows at 325 to 650 °C in rev-vdW-DF2; 500 to 650 °C in r²SCAN+rVV10; 325 to 650 °C in optB88-vdW. That rate is an upper bound, and the pressure can be several powers of ten off, so any etching, onset or end of growth there is unsure. Up to 400 °C the film is etched as IrO3 in only some functionals (400 °C in rev-vdW-DF2; 175 to 400 °C in RPBE), so that may be their error. At 175 °C that gas's vapour pressure is about 1e-12 Pa in rev-vdW-DF2, 1e-19 Pa in r²SCAN+rVV10, 1e-13 Pa in optB88-vdW and 1e4 Pa in RPBE.", "rev-vdW-DF2": 323.0, "r²SCAN+rVV10": 348.0, "optB88-vdW": 423.0, "RPBE": 323.0}, {"member": "O3", "note": "None up to 923 K in RPBE. With shared crowding, none. At 325 °C rev-vdW-DF2 favours solid C after Ir(C2H4)2Cp, by 0.95 eV an atom; and IrO2 after O3, by 1.00 eV an atom. The model keeps such atoms on top, for another dose to remove, so a real film may be less pure, or that solid. In the model all sites are alike, and each fragment and top has the best place that was found, so on this face every site can act as the step's edge, and the terraces have no paths of their own. As the precursor lands, a ligand already lets go of much of its hold on the metal, so its binding includes that, and its first barriers aren't those of the whole molecule. Whether a search finds such a form is partly chance, and can make similar precursors' binding differ by over 2 eV. The precursor's carbon has no sink in the model's main runs, so any that stays shuts the face, and limits the growth by assumption. A lack of deposition by the precursor alone, or a window's upper end, is therefore no sign that it's stable. In the other limit, if its carbon can also become graphite with no barrier, which may be too easy, the precursor alone first goes on depositing at 400 °C in rev-vdW-DF2. Only bare C atoms and chains become graphite, so any other fragments can jam the face, and delay that by over 100 K. IrO2 or IrO3 leaves as fast as its vapour pressure in the model allows at 325 and 400 to 650 °C in rev-vdW-DF2; 500 to 650 °C in r²SCAN+rVV10; 325 to 650 °C in optB88-vdW; 75 °C in RPBE. That rate is an upper bound, and the pressure can be several powers of ten off, so any etching, onset or end of growth there is unsure. At 225 °C in optB88-vdW the cycles don't settle, but swing, and their mean is given. Such swings need the model's uniform layer, and may not be real. Up to 400 °C the film is etched as IrO3 in only some functionals (400 °C in rev-vdW-DF2; 50 to 400 °C in RPBE), so that may be their error. At 50 °C that gas's vapour pressure is about 1e-21 Pa in rev-vdW-DF2, 1e-30 Pa in r²SCAN+rVV10, 1e-22 Pa in optB88-vdW and 1e2 Pa in RPBE. In rev-vdW-DF2 at 50 to 100 and 175 to 475 °C the cycles leave over 1.5 units of adsorbed oxide on each nm². It's crowded by its footprint, a rough rule on which the growth can depend strongly. Near or below the simulated amounts of O*, DFT's layers rebuild the face or react, so their saturation is unsure, and a real face may go on reacting.", "rev-vdW-DF2": 548.0, "r²SCAN+rVV10": 648.0, "optB88-vdW": 523.0}, {"member": "O3 and then H2", "note": "None up to 923 K in RPBE. With shared crowding, 498 K. At 275 °C rev-vdW-DF2 favours solid C after Ir(C2H4)2Cp, by 1.11 eV an atom; and IrO2 after O3, by 1.11 eV an atom. The model keeps such atoms on top, for another dose to remove, so a real film may be less pure, or that solid. In the model all sites are alike, and each fragment and top has the best place that was found, so on this face every site can act as the step's edge, and the terraces have no paths of their own. As the precursor lands, a ligand already lets go of much of its hold on the metal, so its binding includes that, and its first barriers aren't those of the whole molecule. Whether a search finds such a form is partly chance, and can make similar precursors' binding differ by over 2 eV. The precursor's carbon has no sink in the model's main runs, so any that stays shuts the face, and limits the growth by assumption. A lack of deposition by the precursor alone, or a window's upper end, is therefore no sign that it's stable. In the other limit, if its carbon can also become graphite with no barrier, which may be too easy, the precursor alone first goes on depositing at 400 °C in rev-vdW-DF2. Only bare C atoms and chains become graphite, so any other fragments can jam the face, and delay that by over 100 K. IrO2 or IrO3 leaves as fast as its vapour pressure in the model allows at 325 and 400 to 650 °C in rev-vdW-DF2; 500 to 650 °C in r²SCAN+rVV10; 325 to 650 °C in optB88-vdW; 75 °C in RPBE. That rate is an upper bound, and the pressure can be several powers of ten off, so any etching, onset or end of growth there is unsure. Up to 400 °C the film is etched as IrO3 in only some functionals (400 °C in rev-vdW-DF2; 50 to 400 °C in RPBE), so that may be their error. At 50 °C that gas's vapour pressure is about 1e-21 Pa in rev-vdW-DF2, 1e-30 Pa in r²SCAN+rVV10, 1e-22 Pa in optB88-vdW and 1e2 Pa in RPBE.", "rev-vdW-DF2": 348.0, "r²SCAN+rVV10": 523.0, "optB88-vdW": 348.0}], "agreement": {"margin": 25.0, "all methods but RPBE": {"on_each_member's_sign": {"agree": 9, "disagree": 0}, "on_each_pair's_order": {"agree": 25, "disagree": 1, "too_close_to_tell": 10}}, "all methods": {"on_each_member's_sign": {"agree": 9, "disagree": 0}, "on_each_pair's_order": {"agree": 23, "disagree": 3, "too_close_to_tell": 10}}, "r²SCAN+rVV10 against rev-vdW-DF2": {"on_each_member's_sign": {"agree": 9, "disagree": 0}, "on_each_pair's_order": {"agree": 26, "disagree": 0, "too_close_to_tell": 10}, "mean_difference": 63.9, "mean_absolute_difference_as_percent_of_the_mean_size": 12.8, "mean_absolute_difference_in_changes_between_members_as_percent_of_their_mean_size": 37.4}, "optB88-vdW against rev-vdW-DF2": {"on_each_member's_sign": {"agree": 9, "disagree": 0}, "on_each_pair's_order": {"agree": 27, "disagree": 0, "too_close_to_tell": 9}, "mean_difference": 2.78, "mean_absolute_difference_as_percent_of_the_mean_size": 3.9, "mean_absolute_difference_in_changes_between_members_as_percent_of_their_mean_size": 21.7}, "RPBE against rev-vdW-DF2": {"on_each_member's_sign": {"agree": 5, "disagree": 0}, "on_each_pair's_order": {"agree": 6, "disagree": 2, "too_close_to_tell": 2}, "mean_difference": -5.0, "mean_absolute_difference_as_percent_of_the_mean_size": 9.5, "mean_absolute_difference_in_changes_between_members_as_percent_of_their_mean_size": 50.0}}}, {"quantity": "the width of the film's window of self-limited growth up to 400 °C, in K (25 for each temperature in it)", "methods_and_checks": ["Our own mean-field simulations of thermal ALD on one face of the film, every 25 °C from 50 to 650 °C, with rate constants from plane-wave DFT: rev-vdW-DF2's structures and vibrations, and each functional's single points. Doses are 10 Pa of the precursor for 2 s and 100 Pa of each co-reactant for 10 s. optB88-vdW is close kin to rev-vdW-DF2, and RPBE has no dispersion, which can give a molecule a false barrier to landing. The model has only the film's own surface and buries free carbon only where a quantity says so, so it can miss the decomposition that ends a real window. It assumes that by-products never return, so that an uphill cycle can run, that a dose of Si or B limits itself, and that just one layer of a compound film can react in a cycle, and mixes freely. It also assumes that H and a co-reactant's own species don't crowd the precursor's, though in DFT's layers they do. Many windows rest on that, so a note gives rev-vdW-DF2's value with shared crowding where it differs. Each cycle has its own list of steps, whose choice can change a carbon-bearing precursor's growth hundreds of times, and decide whether there is any. A full layer can jam, since a step's products need their whole size in it, which can give a false lack of growth. Growth can be very sensitive to those sizes: making one residue 7% smaller cut one cycle's a hundredfold, and giving fragments that differ only in H their own sizes, in place of one, moved some onsets by over 200 K, in several functionals alike. Growth counts as the film's where it's near its composition, the precursor doesn't go on depositing with its residues, and no one foreign solid stays favoured, with over one atom a nm² of its foreign elements on the face, through all the doses (in unlimited growth, the precursor's) of the last cycle, or of most of the last ones where they swing. One usually is after some dose, so a real film may be impure. Growth doesn't count as self-limited where a longer dose of the precursor, or of a co-reactant with Al or Zn, was found to raise the deposit steeply, to several layers. All four functionals put every checked deposition from a halide, a carbonyl or RuO4 too far uphill, by about half of its enthalpy's mean size, so a lack of growth, or etching, may be false even where they agree. This model missed our pass mark against published processes (70% of each outcome right, and temperatures within 50 K, better than guessing their median and 75% in order). So did an earlier version, whose cases guided its changes. It ran at its own doses, on flat faces, and is fitted to no case, but wasn't built blind to any. Growth counted, self-limited or not, at any temperature that the paper tried, unless one foreign solid stayed favoured. The figures are rev-vdW-DF2's. Its new cases are too few for a pass. Of 6 processes that grew the metal, it grew it in 3, but all of those are just old cases with one more dose. In 6 that grew an oxide or a nitride, it grew no metal, but nothing else either. For 7 precursors, its temperatures of decomposition were a mean 219 K from the published ones (42% of the absolute temperature; +162 K with its sign), or 120 K (23%; +40 K) if their carbon can become graphite, against 85 K for guessing their median. Many of the published ones are only upper bounds, and one is disputed. On the old cases, which are no test of the changes, it grew the metal in 19 of the 24 that did (RPBE in 4, and rev-vdW-DF2 in 2 if every adsorbate crowds every other), and wrongly in 3 of the 11 that didn't. It was off by 78 K (16%; +58 K) in 18 lowest reported temperatures of growth, against 47 K for guessing, and by 267 K (50%; +255 K) in 8 of decomposition, or 126 K (24%; +37 K) with graphite, against 86 K. Temperatures outside 50 to 650 °C count as those ends, and without graphite 9 of the 15 precursors didn't decompose below 650 °C. Most of the processes that grew the metal burn the ligands of Ru, Rh or Ir, and none confirms the model's growth from a chloride, or of a silicide or an aluminide. The model also missed our pass mark on published processes for Co, Cu, Ni, Pt, W and four nitrides, with no silicide or aluminide among them. They were listed beforehand, but the model was then changed after runs on closely related cycles, and a few weren't calculated. In rev-vdW-DF2 it grew the metal in 13 of 15 that did (7 if every adsorbate crowds every other, and 4 in RPBE), though two of those were only a Cu precursor's own decomposition. The count stayed at 13 until more of nitrogen's steps were added, which made it 14, but that came after these results had been seen, so the gain is no test. It grew the metal in just 2 of 12 more that had been set aside as poorer tests. It grew a conducting nitride in 2 of 10 that did, and only from 450 °C. Of 28 that gave an oxide, another nitride or nothing, it wrongly grew the conductor in 11 (4 with that crowding), and nothing in 14. With O₂ or O₃ as the only co-reactant, all 12 processes of Co, Cu, Ni and W really gave oxides, but it gave the metal in 7. It was off by a mean 122 K (23% of the absolute temperature; +89 K with its sign) in 11 lowest reported temperatures of growth, most of all on the nitrides, against 79 K for guessing their median. In 11 temperatures of decomposition, many only bounds and none on Cu or Ni, it was off by 264 K (51%; +264 K), or 135 K (26%; +84 K) with graphite, against 66 K. Those figures count as 650 °C the 2 that didn't grow below that, and the 7 that didn't decompose (1 with graphite)."], "members": [{"member": "CH3OH", "note": "In the model all sites are alike, and each fragment and top has the best place that was found, so on this face every site can act as the step's edge, and the terraces have no paths of their own. As the precursor lands, a ligand already lets go of much of its hold on the metal, so its binding includes that, and its first barriers aren't those of the whole molecule. Whether a search finds such a form is partly chance, and can make similar precursors' binding differ by over 2 eV. The precursor's carbon has no sink in the model's main runs, so any that stays shuts the face, and limits the growth by assumption. A lack of deposition by the precursor alone, or a window's upper end, is therefore no sign that it's stable. In the other limit, if its carbon can also become graphite with no barrier, which may be too easy, the precursor alone first goes on depositing at 400 °C in rev-vdW-DF2. Only bare C atoms and chains become graphite, so any other fragments can jam the face, and delay that by over 100 K.", "rev-vdW-DF2": 0.0, "r²SCAN+rVV10": 0.0, "optB88-vdW": 0.0, "RPBE": 0.0}, {"member": "H2", "note": "With shared crowding, 100 K. The precursor's own deposition leaves 250 K of rev-vdW-DF2's window if its carbon can also become graphite with no barrier. At 275 °C rev-vdW-DF2 favours solid C after Ir(C2H4)2Cp, by 1.11 eV an atom. The model keeps such atoms on top, for another dose to remove, so a real film may be less pure, or that solid. In the model all sites are alike, and each fragment and top has the best place that was found, so on this face every site can act as the step's edge, and the terraces have no paths of their own. As the precursor lands, a ligand already lets go of much of its hold on the metal, so its binding includes that, and its first barriers aren't those of the whole molecule. Whether a search finds such a form is partly chance, and can make similar precursors' binding differ by over 2 eV. The precursor's carbon has no sink in the model's main runs, so any that stays shuts the face, and limits the growth by assumption. A lack of deposition by the precursor alone, or a window's upper end, is therefore no sign that it's stable. In the other limit, if its carbon can also become graphite with no barrier, which may be too easy, the precursor alone first goes on depositing at 400 °C in rev-vdW-DF2. Only bare C atoms and chains become graphite, so any other fragments can jam the face, and delay that by over 100 K. At 225 °C in rev-vdW-DF2; 225 °C in r²SCAN+rVV10 the cycles don't settle, but swing, and their mean is given. Such swings need the model's uniform layer, and may not be real.", "rev-vdW-DF2": 275.0, "r²SCAN+rVV10": 275.0, "optB88-vdW": 375.0, "RPBE": 375.0}, {"member": "H2O", "note": "With shared crowding, 0 K. The precursor's own deposition leaves 150 K of rev-vdW-DF2's window if its carbon can also become graphite with no barrier. At 325 °C rev-vdW-DF2 favours solid C after Ir(C2H4)2Cp, by 1.05 eV an atom. The model keeps such atoms on top, for another dose to remove, so a real film may be less pure, or that solid. In the model all sites are alike, and each fragment and top has the best place that was found, so on this face every site can act as the step's edge, and the terraces have no paths of their own. As the precursor lands, a ligand already lets go of much of its hold on the metal, so its binding includes that, and its first barriers aren't those of the whole molecule. Whether a search finds such a form is partly chance, and can make similar precursors' binding differ by over 2 eV. The precursor's carbon has no sink in the model's main runs, so any that stays shuts the face, and limits the growth by assumption. A lack of deposition by the precursor alone, or a window's upper end, is therefore no sign that it's stable. In the other limit, if its carbon can also become graphite with no barrier, which may be too easy, the precursor alone first goes on depositing at 400 °C in rev-vdW-DF2. Only bare C atoms and chains become graphite, so any other fragments can jam the face, and delay that by over 100 K. ", "rev-vdW-DF2": 175.0, "r²SCAN+rVV10": 125.0, "optB88-vdW": 175.0, "RPBE": 100.0}, {"member": "HCOOH", "note": "In the model all sites are alike, and each fragment and top has the best place that was found, so on this face every site can act as the step's edge, and the terraces have no paths of their own. As the precursor lands, a ligand already lets go of much of its hold on the metal, so its binding includes that, and its first barriers aren't those of the whole molecule. Whether a search finds such a form is partly chance, and can make similar precursors' binding differ by over 2 eV. The precursor's carbon has no sink in the model's main runs, so any that stays shuts the face, and limits the growth by assumption. A lack of deposition by the precursor alone, or a window's upper end, is therefore no sign that it's stable. In the other limit, if its carbon can also become graphite with no barrier, which may be too easy, the precursor alone first goes on depositing at 400 °C in rev-vdW-DF2. Only bare C atoms and chains become graphite, so any other fragments can jam the face, and delay that by over 100 K. ", "rev-vdW-DF2": 0.0, "r²SCAN+rVV10": 0.0, "optB88-vdW": 0.0, "RPBE": 0.0}, {"member": "N2H4", "note": "With shared crowding, 0 K. The precursor's own deposition leaves 50 K of rev-vdW-DF2's window if its carbon can also become graphite with no barrier. At 375 °C rev-vdW-DF2 favours solid C after Ir(C2H4)2Cp, by 1.12 eV an atom. The model keeps such atoms on top, for another dose to remove, so a real film may be less pure, or that solid. In the model all sites are alike, and each fragment and top has the best place that was found, so on this face every site can act as the step's edge, and the terraces have no paths of their own. As the precursor lands, a ligand already lets go of much of its hold on the metal, so its binding includes that, and its first barriers aren't those of the whole molecule. Whether a search finds such a form is partly chance, and can make similar precursors' binding differ by over 2 eV. The precursor's carbon has no sink in the model's main runs, so any that stays shuts the face, and limits the growth by assumption. A lack of deposition by the precursor alone, or a window's upper end, is therefore no sign that it's stable. In the other limit, if its carbon can also become graphite with no barrier, which may be too easy, the precursor alone first goes on depositing at 400 °C in rev-vdW-DF2. Only bare C atoms and chains become graphite, so any other fragments can jam the face, and delay that by over 100 K. ", "rev-vdW-DF2": 75.0, "r²SCAN+rVV10": 25.0, "optB88-vdW": 100.0, "RPBE": 200.0}, {"member": "NH3", "note": "With shared crowding, 0 K. The precursor's own deposition leaves 100 K of rev-vdW-DF2's window if its carbon can also become graphite with no barrier. At 350 °C rev-vdW-DF2 favours solid C after Ir(C2H4)2Cp, by 1.11 eV an atom. The model keeps such atoms on top, for another dose to remove, so a real film may be less pure, or that solid. In the model all sites are alike, and each fragment and top has the best place that was found, so on this face every site can act as the step's edge, and the terraces have no paths of their own. As the precursor lands, a ligand already lets go of much of its hold on the metal, so its binding includes that, and its first barriers aren't those of the whole molecule. Whether a search finds such a form is partly chance, and can make similar precursors' binding differ by over 2 eV. The precursor's carbon has no sink in the model's main runs, so any that stays shuts the face, and limits the growth by assumption. A lack of deposition by the precursor alone, or a window's upper end, is therefore no sign that it's stable. In the other limit, if its carbon can also become graphite with no barrier, which may be too easy, the precursor alone first goes on depositing at 400 °C in rev-vdW-DF2. Only bare C atoms and chains become graphite, so any other fragments can jam the face, and delay that by over 100 K. ", "rev-vdW-DF2": 125.0, "r²SCAN+rVV10": 75.0, "optB88-vdW": 125.0, "RPBE": 100.0}, {"member": "O2", "note": "With shared crowding, 0 K. At 325 °C rev-vdW-DF2 favours solid C after Ir(C2H4)2Cp, by 0.95 eV an atom; and IrO2 after O2, by 0.40 eV an atom. The model keeps such atoms on top, for another dose to remove, so a real film may be less pure, or that solid. In the model all sites are alike, and each fragment and top has the best place that was found, so on this face every site can act as the step's edge, and the terraces have no paths of their own. As the precursor lands, a ligand already lets go of much of its hold on the metal, so its binding includes that, and its first barriers aren't those of the whole molecule. Whether a search finds such a form is partly chance, and can make similar precursors' binding differ by over 2 eV. The precursor's carbon has no sink in the model's main runs, so any that stays shuts the face, and limits the growth by assumption. A lack of deposition by the precursor alone, or a window's upper end, is therefore no sign that it's stable. In the other limit, if its carbon can also become graphite with no barrier, which may be too easy, the precursor alone first goes on depositing at 400 °C in rev-vdW-DF2. Only bare C atoms and chains become graphite, so any other fragments can jam the face, and delay that by over 100 K. IrO2 or IrO3 leaves as fast as its vapour pressure in the model allows at 325 to 650 °C in rev-vdW-DF2; 500 to 650 °C in r²SCAN+rVV10; 325 to 650 °C in optB88-vdW. That rate is an upper bound, and the pressure can be several powers of ten off, so any etching, onset or end of growth there is unsure. Up to 400 °C the film is etched as IrO3 in only some functionals (400 °C in rev-vdW-DF2; 100 to 400 °C in RPBE), so that may be their error. At 100 °C that gas's vapour pressure is about 1e-16 Pa in rev-vdW-DF2, 1e-25 Pa in r²SCAN+rVV10, 1e-17 Pa in optB88-vdW and 1e3 Pa in RPBE. In rev-vdW-DF2 at 125 to 475 °C the cycles leave over 1.5 units of adsorbed oxide on each nm². It's crowded by its footprint, a rough rule on which the growth can depend strongly.", "rev-vdW-DF2": 125.0, "r²SCAN+rVV10": 50.0, "optB88-vdW": 175.0, "RPBE": 0.0}, {"member": "O2 and then H2", "note": "With shared crowding, 150 K. At 275 °C rev-vdW-DF2 favours solid C after Ir(C2H4)2Cp, by 1.11 eV an atom; and IrO2 after O2, by 0.44 eV an atom. The model keeps such atoms on top, for another dose to remove, so a real film may be less pure, or that solid. In the model all sites are alike, and each fragment and top has the best place that was found, so on this face every site can act as the step's edge, and the terraces have no paths of their own. As the precursor lands, a ligand already lets go of much of its hold on the metal, so its binding includes that, and its first barriers aren't those of the whole molecule. Whether a search finds such a form is partly chance, and can make similar precursors' binding differ by over 2 eV. The precursor's carbon has no sink in the model's main runs, so any that stays shuts the face, and limits the growth by assumption. A lack of deposition by the precursor alone, or a window's upper end, is therefore no sign that it's stable. In the other limit, if its carbon can also become graphite with no barrier, which may be too easy, the precursor alone first goes on depositing at 400 °C in rev-vdW-DF2. Only bare C atoms and chains become graphite, so any other fragments can jam the face, and delay that by over 100 K. IrO2 or IrO3 leaves as fast as its vapour pressure in the model allows at 325 to 650 °C in rev-vdW-DF2; 500 to 650 °C in r²SCAN+rVV10; 325 to 650 °C in optB88-vdW. That rate is an upper bound, and the pressure can be several powers of ten off, so any etching, onset or end of growth there is unsure. Up to 400 °C the film is etched as IrO3 in only some functionals (400 °C in rev-vdW-DF2; 175 to 400 °C in RPBE), so that may be their error. At 175 °C that gas's vapour pressure is about 1e-12 Pa in rev-vdW-DF2, 1e-19 Pa in r²SCAN+rVV10, 1e-13 Pa in optB88-vdW and 1e4 Pa in RPBE.", "rev-vdW-DF2": 250.0, "r²SCAN+rVV10": 200.0, "optB88-vdW": 275.0, "RPBE": 125.0}, {"member": "O3", "note": "With shared crowding, 0 K. At 325 °C rev-vdW-DF2 favours solid C after Ir(C2H4)2Cp, by 0.95 eV an atom; and IrO2 after O3, by 1.00 eV an atom. The model keeps such atoms on top, for another dose to remove, so a real film may be less pure, or that solid. In the model all sites are alike, and each fragment and top has the best place that was found, so on this face every site can act as the step's edge, and the terraces have no paths of their own. As the precursor lands, a ligand already lets go of much of its hold on the metal, so its binding includes that, and its first barriers aren't those of the whole molecule. Whether a search finds such a form is partly chance, and can make similar precursors' binding differ by over 2 eV. The precursor's carbon has no sink in the model's main runs, so any that stays shuts the face, and limits the growth by assumption. A lack of deposition by the precursor alone, or a window's upper end, is therefore no sign that it's stable. In the other limit, if its carbon can also become graphite with no barrier, which may be too easy, the precursor alone first goes on depositing at 400 °C in rev-vdW-DF2. Only bare C atoms and chains become graphite, so any other fragments can jam the face, and delay that by over 100 K. IrO2 or IrO3 leaves as fast as its vapour pressure in the model allows at 325 and 400 to 650 °C in rev-vdW-DF2; 500 to 650 °C in r²SCAN+rVV10; 325 to 650 °C in optB88-vdW; 75 °C in RPBE. That rate is an upper bound, and the pressure can be several powers of ten off, so any etching, onset or end of growth there is unsure. At 225 °C in optB88-vdW the cycles don't settle, but swing, and their mean is given. Such swings need the model's uniform layer, and may not be real. Up to 400 °C the film is etched as IrO3 in only some functionals (400 °C in rev-vdW-DF2; 50 to 400 °C in RPBE), so that may be their error. At 50 °C that gas's vapour pressure is about 1e-21 Pa in rev-vdW-DF2, 1e-30 Pa in r²SCAN+rVV10, 1e-22 Pa in optB88-vdW and 1e2 Pa in RPBE. In rev-vdW-DF2 at 50 to 100 and 175 to 475 °C the cycles leave over 1.5 units of adsorbed oxide on each nm². It's crowded by its footprint, a rough rule on which the growth can depend strongly. Near or below the simulated amounts of O*, DFT's layers rebuild the face or react, so their saturation is unsure, and a real face may go on reacting.", "rev-vdW-DF2": 125.0, "r²SCAN+rVV10": 50.0, "optB88-vdW": 175.0, "RPBE": 0.0}, {"member": "O3 and then H2", "note": "With shared crowding, 175 K. At 275 °C rev-vdW-DF2 favours solid C after Ir(C2H4)2Cp, by 1.11 eV an atom; and IrO2 after O3, by 1.11 eV an atom. The model keeps such atoms on top, for another dose to remove, so a real film may be less pure, or that solid. In the model all sites are alike, and each fragment and top has the best place that was found, so on this face every site can act as the step's edge, and the terraces have no paths of their own. As the precursor lands, a ligand already lets go of much of its hold on the metal, so its binding includes that, and its first barriers aren't those of the whole molecule. Whether a search finds such a form is partly chance, and can make similar precursors' binding differ by over 2 eV. The precursor's carbon has no sink in the model's main runs, so any that stays shuts the face, and limits the growth by assumption. A lack of deposition by the precursor alone, or a window's upper end, is therefore no sign that it's stable. In the other limit, if its carbon can also become graphite with no barrier, which may be too easy, the precursor alone first goes on depositing at 400 °C in rev-vdW-DF2. Only bare C atoms and chains become graphite, so any other fragments can jam the face, and delay that by over 100 K. IrO2 or IrO3 leaves as fast as its vapour pressure in the model allows at 325 and 400 to 650 °C in rev-vdW-DF2; 500 to 650 °C in r²SCAN+rVV10; 325 to 650 °C in optB88-vdW; 75 °C in RPBE. That rate is an upper bound, and the pressure can be several powers of ten off, so any etching, onset or end of growth there is unsure. Up to 400 °C the film is etched as IrO3 in only some functionals (400 °C in rev-vdW-DF2; 50 to 400 °C in RPBE), so that may be their error. At 50 °C that gas's vapour pressure is about 1e-21 Pa in rev-vdW-DF2, 1e-30 Pa in r²SCAN+rVV10, 1e-22 Pa in optB88-vdW and 1e2 Pa in RPBE.", "rev-vdW-DF2": 225.0, "r²SCAN+rVV10": 175.0, "optB88-vdW": 350.0, "RPBE": 0.0}], "agreement": {"margin": 25.0, "all methods but RPBE": {"on_each_member's_sign": {"agree": 7, "disagree": 0, "too_close_to_tell": 3}, "on_each_pair's_order": {"agree": 31, "disagree": 0, "too_close_to_tell": 14}}, "all methods": {"on_each_member's_sign": {"agree": 4, "disagree": 0, "too_close_to_tell": 6}, "on_each_pair's_order": {"agree": 15, "disagree": 11, "too_close_to_tell": 19}}, "r²SCAN+rVV10 against rev-vdW-DF2": {"on_each_member's_sign": {"agree": 7, "disagree": 0, "too_close_to_tell": 3}, "on_each_pair's_order": {"agree": 35, "disagree": 0, "too_close_to_tell": 10}, "mean_difference": -40.0, "mean_absolute_difference_as_percent_of_the_mean_size": 29.1, "mean_absolute_difference_in_changes_between_members_as_percent_of_their_mean_size": 28.3}, "optB88-vdW against rev-vdW-DF2": {"on_each_member's_sign": {"agree": 8, "disagree": 0, "too_close_to_tell": 2}, "on_each_pair's_order": {"agree": 35, "disagree": 0, "too_close_to_tell": 10}, "mean_difference": 37.5, "mean_absolute_difference_as_percent_of_the_mean_size": 27.3, "mean_absolute_difference_in_changes_between_members_as_percent_of_their_mean_size": 43.4}, "RPBE against rev-vdW-DF2": {"on_each_member's_sign": {"agree": 5, "disagree": 0, "too_close_to_tell": 5}, "on_each_pair's_order": {"agree": 20, "disagree": 8, "too_close_to_tell": 17}, "mean_difference": -47.5, "mean_absolute_difference_as_percent_of_the_mean_size": 67.3, "mean_absolute_difference_in_changes_between_members_as_percent_of_their_mean_size": 112.7}}}]}